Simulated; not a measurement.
{"formula": "Fr2PCl7", "space_group": "Fm-3m", "property": "effective masses", "method": {"name": "r²SCAN+rVV10 without spin–orbit coupling or phonons, as the bare bands' conductivity masses, averaged over each edge's carriers at 300 K", "program": "The DFT code and BoltzTraP2 26.3.1", "known_error": "In our tests against HSE06 with spin–orbit coupling, r²SCAN's mean masses were 8% off for the electrons of 12 semiconductors and 13% off for the holes of nine, which were mostly too light."}, "notes": ["The distance to the next band is the least at one k-point, among the states within 0.1 eV of the edge.", "Spin–orbit coupling on its heavy atoms can change the masses markedly.", "Spin–orbit coupling splits a degenerate valence top, and in our tests on nine cubic crystals made the holes' density-of-states mass 1.8 times lighter.", "The remaining notes are on the crystal's structure and ground state.", "Nearly all the compounds of Fr from which the hull is built are copies of like elements' compounds, so a missing competing phase is likelier than usual.", "The gap of a halide in r²SCAN+rVV10 is typically 25 to 35% too narrow, by our tests."], "values": {"electron_mass_mₑ": 0.46, "electron_density_of_states_mass_mₑ": 0.45, "effective_density_of_conduction_states_at_300_K_per_cm3": 7.5e+18, "conduction_bottom_at": "Γ", "distance_to_the_next_conduction_band_eV": 3.74, "hole_mass_mₑ": 1.3, "hole_density_of_states_mass_mₑ": 10, "effective_density_of_valence_states_at_300_K_per_cm3": 8e+20, "valence_top_at": "L", "distance_to_the_next_valence_band_eV": 0.0}, "structure": {"cell": {"a": 10.503}, "sites": [["Fr", "8c", 0.25, 0.25, 0.25], ["P", "4a", 0, 0, 0], ["Cl", "4b", 0.5, 0.5, 0.5], ["Cl", "24e", 0.2088, 0, 0]], "relaxed_in": "r²SCAN+rVV10", "starting_structure": "a guess, made by putting other elements into another crystal's structure, with its cell estimated from like compounds, by learned potentials and a fit to DFT's volumes"}, "ground_state": {"method": "r²SCAN+rVV10", "program": "dft", "energy_above_hull_meV_per_atom": 25, "magnetic_order": "none"}, "notes_on_the_results": {"notes": ["Two bands meet at the valence top, to within 5 meV."]}, "run_times": {"this_property": ["r²SCAN+rVV10 single point with band energies, 2 runs (10 atoms, 3×3×3 k-mesh): 10 s (bands at 16 k-points) and 26 s (bands at 1 k-point) on 4 vCPUs.", "r²SCAN+rVV10 single point with band energies, 5 runs (10 atoms, 3×3×3 k-mesh): from 8 s (bands at 71 k-points) to 42 s (bands at 320 k-points) on 16 vCPUs, summing to 1.7 min.", "BoltzTraP2, band interpolation and Boltzmann transport (10 atoms, 4 bands, 388 irreducible k-points): 10 s on 4 vCPUs (AMD EPYC).", "Together these used 30 vCPU-minutes."]}}